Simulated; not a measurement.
{"formula": "BaGa4Sb2O12", "space_group": "I4/m", "property": "dielectric response", "method": {"name": "r²SCAN perturbation theory, at 0 K", "program": "dft", "known_error": "In our tests against measurements, in r²SCAN, electronic permittivities of main-group and closed-shell compounds were typically 4% too high (65 crystals), and static ones under 20 were 4% off (85, mostly measured at room temperature)."}, "notes": ["The indices and the reflectance, at normal incidence, hold well below the gap and above the vibrations, and the polarisability is by Clausius and Mossotti's relation. A single permittivity is a mean over directions, and the single index and the reflectance follow from the mean electronic permittivity. The principal indices are listed lowest first, and the birefringence is their spread.", "Tensors have x along a and y in the plane of a and b, and a Born tensor is that of the atom at its site's listed position, with a row for each direction of the field. An element's sites are numbered in the structure's order.", "The listed frequencies are harmonic, at Γ and transverse, with each degenerate set given once. Stability away from Γ wasn't calculated.", "The values leave out spin–orbit coupling.", "The remaining notes are on the crystal's structure and ground state.", "The gap in r²SCAN is typically 20 to 30% too narrow, by our tests."], "structure": {"cell": {"a": 10.071, "c": 9.047}, "sites": [["Ba", "4e", 0, 0, 0.2174], ["Ga", "16i", 0.1496, 0.3361, 0.1656], ["Sb", "8h", 0.166, 0.6511, 0], ["O", "8h", 0.1516, 0.197, 0], ["O", "8h", 0.1592, 0.4576, 0], ["O", "16i", 0.0411, 0.6695, 0.168], ["O", "16i", 0.1533, 0.2012, 0.3351]], "relaxed_in": "r²SCAN", "starting_structure": "a guess, made by putting other elements into another crystal's structure, and relaxing or resizing it with learned potentials"}, "values": {"static_permittivity": 13.6, "electronic_permittivity": 3.68, "ionic_permittivity": 9.93, "refractive_index": 1.92, "principal_refractive_indices": [1.898, 1.898, 1.955], "birefringence": 0.058, "reflectance_below_the_gap": 0.099, "electronic_polarisability_Å3_per_formula_unit": 25.8, "static_permittivity_tensor": [[14.1, 0, 0], [0, 14.1, 0], [0, 0, 12.7]], "electronic_permittivity_tensor": [[3.6, 0, 0], [0, 3.6, 0], [0, 0, 3.82]], "born_charges_e": [{"site": "Ba", "mean": 2.87, "tensor": [[3.21, -0.06, 0], [0.06, 3.21, 0], [0, 0, 2.18]]}, {"site": "Ga", "mean": 3.22, "tensor": [[3.27, -0.38, -0.07], [-0.39, 2.84, -0.13], [0.1, 0.05, 3.55]]}, {"site": "Sb", "mean": 4.56, "tensor": [[4.05, 0.56, 0], [0.5, 4.56, 0], [0, 0, 5.07]]}, {"site": "O1", "mean": -2.08, "tensor": [[-2.12, 0.24, 0], [0.24, -1.97, 0], [0, 0, -2.14]]}, {"site": "O2", "mean": -2.08, "tensor": [[-1.25, -0.01, 0], [-0.05, -2.89, 0], [0, 0, -2.09]]}, {"site": "O3", "mean": -2.08, "tensor": [[-2.62, 0.04, 0.15], [-0.01, -1.36, -0.03], [0.08, -0.02, -2.25]]}, {"site": "O4", "mean": -2.06, "tensor": [[-1.96, 0.11, -0.1], [0.19, -1.96, -0.25], [-0.09, -0.25, -2.27]]}], "infrared_active_frequencies_cm-1": [57, 81, 146, 149, 186, 216, 241, 250, 254, 268, 288, 306, 331, 364, 396, 415, 438, 478, 481, 526, 581, 589, 614, 620, 713, 731, 748], "permittivity_that_each_adds": [0.64, 3.34, 0.01, 0.0, 0.02, 0.05, 0.07, 0.43, 0.07, 1.01, 0.55, 0.01, 0.45, 0.22, 0.33, 0.82, 0.57, 0.39, 0.53, 0.1, 0.01, 0.01, 0.02, 0.12, 0.02, 0.04, 0.09], "other_optical_frequencies_cm-1": [71, 87, 117, 125, 129, 135, 139, 144, 149, 159, 160, 167, 180, 227, 245, 246, 254, 277, 285, 286, 292, 298, 302, 304, 320, 333, 356, 362, 376, 396, 400, 415, 433, 445, 446, 471, 486, 501, 505, 522, 535, 542, 549, 556, 572, 593, 598, 608, 630, 655, 678, 685, 697, 715, 739, 786], "highest_polar_longitudinal_frequency_cm-1": 786}, "ground_state": {"method": "r²SCAN", "program": "dft", "energy_above_hull_meV_per_atom": 0, "magnetic_order": "none"}, "notes_on_the_results": {"notes": ["Of the 9.93 that the ions add to the mean permittivity, 3.34 comes from the vibration at 81 cm⁻¹ (kinetic energy 81% Ba), 1.01 from that at 268 cm⁻¹ (75% O and 15% Ga) and 0.82 from that at 415 cm⁻¹ (81% O and 15% Ga). The lowest vibration that adds 0.1 or more is at 57 cm⁻¹ (83% Ba), and adds 0.64. The polar vibrations' mean frequency, weighted by what each adds and taken over inverse squares, is 114 cm⁻¹.", "The lowest optical vibration's kinetic energy is 83% Ba, and the highest one's 94% O.", "The structure's symmetry forbids piezoelectricity."]}, "run_times": {"this_property": ["r²SCAN DFPT Γ-point phonons, permittivity and Born charges with their ground state (38 atoms, 3×3×3 k-mesh, further k-points of its own for the field's response): 2.0 min on 16 vCPUs (Intel Xeon)."]}}